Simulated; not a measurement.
{"formula": "Sc5Al2As", "space_group": "I4/mcm", "property": "Bader charges", "method": {"name": "r²SCAN, with Bader's analysis of the density", "program": "our DFT code", "known_error": "In our tests on over 100 crystals, our DFT code's and VASP's mean charges of an element differed by 0.01 e in the median, and by about 0.3 e at most, in perchlorates, where our DFT code's match a calculation with all the electrons."}, "notes": ["Sites are numbered by element in the order of the structure's list, and are given only where an element's atoms differ by 0.05 e or more.", "A Bader charge is not an oxidation state: in a salt it's usually smaller, and in an alloy it also counts how the atoms share the space.", "Our own script averages the atoms' charges, and gives any maximum of the density on a bond between two like atoms of a non-metal or metalloid to those atoms.", "Electrons between the atoms, as in an electride, count as an atom's unless the density has a maximum there."], "structure": {"cell": {"a": 7.577, "c": 11.452}, "sites": [["Sc", "4c", 0, 0, 0], ["Sc", "16l", 0.1588, 0.6588, 0.1517], ["Al", "8h", 0.3638, 0.8638, 0], ["As", "4a", 0, 0, 0.25]], "relaxed_in": "r²SCAN", "starting_structure": "a guess, made by putting other elements into a known structure and scaling its cell"}, "values": {"mean_charges_e": {"Sc": 1.21, "Al": -2.03, "As": -2.02}, "charges_of_unlike_sites_e": {"Sc1": 1.4, "Sc2": 1.17}, "mean_basin_volumes_Å3": {"Sc": 14.1, "Al": 30.6, "As": 32.7}}, "ground_state": {"method": "r²SCAN", "program": "our DFT code", "energy_above_hull_meV_per_atom": 86, "magnetic_order": "none"}, "run_times": {"this_property": ["Our DFT code, r²SCAN single point with Bader charges (16 atoms, 7×7×7 k-mesh): 17 s on 16 vCPUs (AMD EPYC)."]}}